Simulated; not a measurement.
{"property": "nucleation of a metal on a surface: a small cluster, flat against heaped", "metal": "Ru", "atoms": 6, "substrate": "monolayer MoS₂", "series": ["Ru clusters on monolayer MoS₂, by the number of atoms", "Clusters of 6 atoms on monolayer MoS₂, by the metal", "Clusters of 6 Ru atoms, by the substrate"], "slab": "It's one free-standing layer. Its cell has 48 atoms.", "method": "Plane-wave PAW DFT, with a dipole correction, a 2×2 k-mesh and 0.03 eV of Gaussian smearing, from which the energies are extrapolated to none. r²SCAN+rVV10 (cutoff 450 eV) chose the structures. PBEsol (420 eV) and rev-vdW-DF2 (420 eV) relaxed those again wherever they give a value, with no wider search. Each of these has its own lattice constant. HSE06+D3(BJ) (420 eV) gives single points on r²SCAN+rVV10's structures. In the DFT code each final energy had a search for lower electronic states with collinear spins, which doesn't try every magnetic order. There is no spin–orbit, zero-point or thermal term, and no vibrations were calculated. The free atom is in each method's lowest state, which needn't be the real atom's.", "search": "The learned potentials PET-MAD-S v1.6.0 and PET-OMat-S v1.0.0 (with D3) and a third one relaxed 510 random, grown and altered starts, and any that split or came within 4.3 Å of its periodic image was dropped. r²SCAN+rVV10 at 450 eV on a 1×1 k-mesh shifted off Γ began to relax 23 of their low structures, and went on with 6, of which 2 had the full settings. A potential also chose some of the relaxations' steps, but every structure here ends on DFT's own forces (at most 0.06 eV/Å, or 0.08 in the other relaxed methods).", "definitions": "A cluster is heaped if an atom sits on top of others, or stands over 1.2 Å above one and clearly further from the slab, so an upright one counts. Any other is called flat, and can be tilted, puckered or even three-dimensional. Either may be a saddle. One under which a bond of the slab has parted counts apart, as reacted. Reactions, alloying and defects weren't searched for. But for their difference, the energies are of the lower of flat and heaped, and a positive binding is a gain.", "known_errors": "This method missed our own marks against measurements. In r²SCAN+rVV10, dimers' binding on metals had a median error of 47% (0.09 eV; always guessing the measured median gives 34%), too strong in 6 of 14, with the right sign in 10 of 11 changes over 0.1 eV. Lone atoms' binding, nearly all on metals, had a median error of 26% (0.53 eV; always guessing the measured median gives 15%), too strong in 21 of 26, with the right sign in 48 of 62 changes over 0.1 eV. Whether the flat cluster of six is the lower gave the observed wetting in 50 of 59 pairs, and wrongly said 'wets' in 9 and 'does not wet' in 0, while guessing that metals alone are wetted gets 50. No nitride, silica or passivated face was among these. A search of twice the effort from another seed, on 25 random pairs of this sort, ended over 0.1 eV lower for 8 of 129 structures and as much higher for 1 (by at most 1.2 eV, or 11% of that one's binding against free atoms). It found 6 forms that the first hadn't, and missed 3. With a denser mesh (and a metal one layer thicker) or a wider sheet, the binding per atom of 12 clusters of four against free atoms moved by at most 0.09 eV (2%). Heaped less flat moved by at most 0.11 eV (10% of its mean size), but for one case whose new search missed the lowest heap, by 2.0 eV.", "doubts": ["Some of these results are doubtful; see the notes after them."], "note": "Its flat form's atoms differ in height by 0.9 Å, so that form isn't a level layer.", "energies_eV": {"heaped less flat, for the whole cluster (positive if flat is lower)": {"r²SCAN+rVV10": -1.88, "PBEsol": -1.18, "rev-vdW-DF2": -1.39, "HSE06+D3(BJ)": -1.77}, "binding per atom, against lone adatoms": {"r²SCAN+rVV10": 1.3, "PBEsol": 1.41, "rev-vdW-DF2": 1.43, "HSE06+D3(BJ)": 1.0}, "binding of the last atom, against a lone adatom": {"r²SCAN+rVV10": 1.94, "PBEsol": 1.82, "rev-vdW-DF2": 1.88}, "energy per atom over the bulk metal": {"r²SCAN+rVV10": 2.53, "PBEsol": 2.6, "rev-vdW-DF2": 2.54}, "binding per atom, against free atoms": {"r²SCAN+rVV10": 4.14, "PBEsol": 5.17, "rev-vdW-DF2": 4.62, "HSE06+D3(BJ)": 3.7}, "binding against two clusters, of 4 and 2 atoms": {"r²SCAN+rVV10": 2.65, "PBEsol": 2.05, "rev-vdW-DF2": 2.35, "HSE06+D3(BJ)": 2.47}, "binding against two clusters, of 3 and 3 atoms": {"r²SCAN+rVV10": 2.84, "PBEsol": 1.72, "rev-vdW-DF2": 2.35}}, "agreement_on_the_sign": {"heaped less flat, for the whole cluster (positive if flat is lower)": "all 4 methods agree", "binding per atom, against lone adatoms": "all 4 methods agree"}, "changes_of_form": ["The methods' values for the heaped cluster are of unlike magnetic states, whose atoms' moments sum to 9.2 μB in r²SCAN+rVV10, 3.4 μB in PBEsol, 3.5 μB in rev-vdW-DF2 and 9.6 μB in HSE06+D3(BJ)."], "structures_in_r²SCAN+rVV10": {"surface_cell_ang": [[12.69, 0.0], [6.34, 10.99]], "flat": {"shape": "three-dimensional", "raised_atoms": 0, "distances_between_neighbours_ang": [2.45, 2.46, 2.49, 2.51, 2.51, 2.51, 2.76, 2.78, 2.79], "each_atom's_nearest_in_the_slab_ang": ["S 2.27", "S 2.23", "S 2.27", "S 2.16, S 2.24, S 2.39", "S 2.17, S 2.26, S 2.39", "S 2.17, S 2.25, S 2.39"], "heights_over_the_clean_slab's_highest_atom_but_H_ang": [2.11, 2.06, 2.11, 1.23, 1.24, 1.24], "largest_move_of_a_slab_atom_but_H_ang": 0.18, "bader_charge_e": 1.18, "atoms'_Hirshfeld_moments_muB": [1.0, -0.3, -1.1, -0.1, 0.0, 0.3], "moment_of_the_cell_muB": 0.0, "highest_filled_and_lowest_empty_level_on_the_mesh_from_the_vacuum_eV": [-4.57, -4.26], "binding_within_the_cluster_lifted_off_and_frozen_eV": 15.16, "binding_of_that_frozen_cluster_to_the_slab_eV": 7.82, "distance_to_its_periodic_image_ang": 8.4, "atoms_from_its_middle_ang": ["Ru 1.43 -0.11 0.45", "Ru -0.61 1.27 0.39", "Ru -0.82 -1.17 0.45", "Ru 1.48 -2.47 -0.43", "Ru -2.89 -0.04 -0.43", "Ru 1.40 2.53 -0.42"], "nearest_slab_atoms_ang": ["S -0.17 -1.78 -1.64", "S -1.47 1.03 -1.65", "S 1.63 0.75 -1.64", "S 3.26 -1.82 -1.64", "S -0.06 3.74 -1.64", "S -3.22 -1.90 -1.66", "S -4.73 0.91 -1.62", "S 1.57 -4.54 -1.63", "S 3.15 3.65 -1.62", "Mo 1.59 -2.73 -3.24", "Mo 1.57 2.75 -3.23", "Mo -3.18 -0.01 -3.24"]}, "heaped": {"shape": "three-dimensional", "raised_atoms": 3, "distances_between_neighbours_ang": [2.47, 2.47, 2.47, 2.58, 2.58, 2.58, 2.58, 2.58, 2.58, 2.81, 2.81, 2.81], "each_atom's_nearest_in_the_slab_ang": ["S 3.82", "S 2.19, S 2.34, S 2.34", "S 2.19, S 2.34, S 2.34", "S 2.19, S 2.34, S 2.34", "S 3.82", "S 3.82"], "heights_over_the_clean_slab's_highest_atom_but_H_ang": [3.37, 1.29, 1.29, 1.29, 3.37, 3.37], "largest_move_of_a_slab_atom_but_H_ang": 0.18, "bader_charge_e": 0.96, "atoms'_Hirshfeld_moments_muB": [2.4, 0.7, 0.7, 0.7, 2.4, 2.4], "moment_of_the_cell_muB": 10.0, "highest_filled_and_lowest_empty_level_on_the_mesh_from_the_vacuum_eV": [-4.07, -3.64], "binding_within_the_cluster_lifted_off_and_frozen_eV": 18.21, "binding_of_that_frozen_cluster_to_the_slab_eV": 6.65, "distance_to_its_periodic_image_ang": 9.9, "atoms_from_its_middle_ang": ["Ru -1.24 0.71 1.04", "Ru 0.00 1.62 -1.04", "Ru 1.40 -0.81 -1.04", "Ru -1.40 -0.81 -1.04", "Ru 1.24 0.71 1.04", "Ru 0.00 -1.43 1.04"], "nearest_slab_atoms_ang": ["S 0.00 0.00 -2.50", "S -1.59 -2.79 -2.27", "S 1.62 2.78 -2.27", "S -3.21 0.01 -2.27", "S 1.59 -2.79 -2.27", "S 3.21 0.01 -2.27", "S -1.62 2.78 -2.27", "Mo -1.62 -0.94 -3.92", "Mo 0.00 1.88 -3.92", "Mo 1.62 -0.94 -3.92"]}}, "states_in_HSE06+D3(BJ)": {"flat": {"moment_of_the_cell_muB": 2.0, "highest_filled_and_lowest_empty_level_on_the_mesh_from_the_vacuum_eV": [-4.61, -3.99]}, "heaped": {"moment_of_the_cell_muB": 10.0, "highest_filled_and_lowest_empty_level_on_the_mesh_from_the_vacuum_eV": [-4.07, -3.47]}, "clean slab": {"band_edges_from_the_vacuum_on_a_3x3_mesh_through_Gamma_eV": [-6.38, -4.23]}, "D3's_part_of_heaped_less_flat_which_can_jump_with_coordination_eV": 0.72}, "lone_adatom": {"binding_against_the_free_atom_eV": {"r²SCAN+rVV10": 2.84, "PBEsol": 3.76, "rev-vdW-DF2": 3.19, "HSE06+D3(BJ)": 2.71}, "in_r²SCAN+rVV10": {"each_atom's_nearest_in_the_slab_ang": ["S 2.24, S 2.24, S 2.24"], "heights_over_the_clean_slab's_highest_atom_but_H_ang": [1.2], "largest_move_of_a_slab_atom_but_H_ang": 0.14, "bader_charge_e": 0.42, "atoms'_Hirshfeld_moments_muB": [1.3], "moment_of_the_cell_muB": 2.0, "highest_filled_and_lowest_empty_level_on_the_mesh_from_the_vacuum_eV": [-5.03, -4.4]}}, "free_atom's_unpaired_electrons": {"r²SCAN+rVV10": 4.0, "PBEsol": 4.0, "rev-vdW-DF2": 4.0, "HSE06+D3(BJ)": 4.0}, "bulk_metal_cohesive_energy_eV": {"r²SCAN+rVV10": 6.67, "PBEsol": 7.77, "rev-vdW-DF2": 7.16}, "clean_slab_in_r²SCAN+rVV10": {"band_edges_from_the_vacuum_on_a_3x3_mesh_through_Gamma_eV": [-6.16, -4.39]}, "other_runs": "Those of the lone adatom, the clean slab and the other references are in this pair's record of two atoms, and each smaller cluster's in its own.", "notes_on_the_results": {"doubts": ["With 2 Ru a reacted structure lies lower in r²SCAN+rVV10, so the intact ones that the energies use are only metastable.", "The program questioned the state or energy of the flat cluster in HSE06+D3(BJ) (dispersion_reference_change)."]}, "run_times": ["relaxations with a learned potential, and not DFT, 5 runs (54 atoms): 1 to 22 s each on one shared H100.", "search for a cluster's structures on the learned potential PET-MAD-S v1.6.0 (54 atoms): 240 s on 8 vCPUs (AMD EPYC).", "search for a cluster's structures on the learned potential PET-OMat-S v1.0.0 (54 atoms): 223 s on 8 vCPUs (AMD EPYC).", "r²SCAN+rVV10 points of a first look at a cluster, in the DFT code, 10 runs (54 atoms): 155 to 337 s each on 8 vCPUs (AMD EPYC, Intel Xeon).", "r²SCAN+rVV10 points of a first look at a cluster (first steps chosen on PET-MAD-S v1.6.0, corrected to them), in the DFT code, 8 runs (54 atoms): 164 to 391 s each on 8 vCPUs (AMD EPYC, Intel Xeon).", "r²SCAN+rVV10 points of a first look at a cluster (first steps chosen on PET-OMat-S v1.0.0, corrected to them), in the DFT code, 5 runs (54 atoms): 194 to 377 s each on 8 vCPUs (AMD EPYC).", "r²SCAN+rVV10 points that relax a cluster, in the DFT code, 2 runs (54 atoms): 163 to 180 s each on 8 vCPUs (AMD EPYC).", "r²SCAN+rVV10 points that relax a cluster (first steps chosen on PET-MAD-S v1.6.0, corrected to them), in the DFT code, 4 runs (54 atoms): 48 to 206 s each on 8 vCPUs (AMD EPYC).", "r²SCAN+rVV10 points that relax a cluster, with the search for lower states, in the DFT code (54 atoms): 470 s on 16 vCPUs (AMD EPYC).", "r²SCAN+rVV10 points that relax a cluster, with the search for lower states (first steps chosen on PET-MAD-S v1.6.0, corrected to them), in the DFT code (54 atoms): 413 s on 16 vCPUs (AMD EPYC).", "PBEsol points that relax a cluster, with the search for lower states, in the DFT code (54 atoms): 166 s on 16 vCPUs (AMD EPYC).", "rev-vdW-DF2 points that relax a cluster, with the search for lower states, in the DFT code (54 atoms): 346 s on 16 vCPUs (AMD EPYC).", "HSE06+D3(BJ) single point of a cluster on its slab, with the search for lower states, in the DFT code, 2 runs (54 atoms): 133 to 145 s each on one H200.", "r²SCAN+rVV10 single points of a cluster lifted off its slab, with the search for lower states, in the DFT code, 2 runs (6 atoms): 234 to 253 s each on 8 vCPUs (AMD EPYC).", "PBEsol points that relax a cluster, with the search for lower states (first steps chosen on PET-MAD-S v1.6.0, corrected to them), in the DFT code (54 atoms): 164 s on 16 vCPUs (AMD EPYC).", "rev-vdW-DF2 points that relax a cluster, with the search for lower states (first steps chosen on PET-MAD-S v1.6.0, corrected to them), in the DFT code (54 atoms): 216 s on 16 vCPUs (AMD EPYC)."]}